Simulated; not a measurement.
{"series": "Core-level shifts of the host's atoms around a guest on a site of O next to Ge on a site of Ga in β-Ga₂O₃", "what_changes": "the guest and the charge, and with them at times the shape or the kind of site", "about": "These values are gathered from the members' own records, and the series may have further members that aren't given here. A pair of members is compared in the methods that have both. The methods disagree on it if two put it in opposite orders, each by more than any stated margin, and it's otherwise too close to tell if one is within that margin. Signs are counted likewise. A percentage is null where the mean size is within the margin. Agreement between methods doesn't show that they're right.", "quantities": [{"quantity": "the Ga 2p shift of the defect's own Ga, or else of the one whose bonds it changes most, or if our count of bonds finds none, of the one within 5.5 Å that has the largest initial-state shift, against its own site in the perfect crystal (or, if it's on none, the mean of the sites), in eV", "methods_and_checks": ["Each is a ΔSCF shift in VASP, with a whole core hole, on r²SCAN's structure in a cell of 170 sites, and is positive for a higher binding energy. A small v is a vacancy. This method missed its lab check: r²SCAN's shifts of hosts' atoms were a mean 56% off those measured for the same bonds at surfaces, at interfaces and in films, mostly too large at charged defects and too small at neutral ones, and its shifts of guests were 89% off. That of Si–H in silicon had the wrong sign, and no metal's line was checked."], "members": [{"member": "C_O–Ge_Ga(+1)", "note": "The Ga is on or near a site of its own, 2.0 Å from the nearest part of the defect, and has 5 O at 1.95 to 2.20 Å and 1 C at 2.00 Å. The site of O that holds C is of kind 2 of 3, which has 3 Ga at 1.84 to 1.94 Å in the perfect crystal. The site of Ga that holds Ge is of kind 1 of 2, which has 4 O at 1.84 to 1.87 Å in the perfect crystal.", "r²SCAN": -0.08, "HSE06": -0.1, "PBEsol": -0.07}, {"member": "C_O–Ge_Ga(-1)", "note": "The Ga is on or near a site of its own, 1.9 Å from the nearest part of the defect, and has 1 C at 1.95 Å and 5 O at 1.96 to 2.23 Å. The site of O that holds C is of kind 1 of 3, which has 4 Ga at 1.87 to 2.07 Å in the perfect crystal. The site of Ga that holds Ge is of kind 1 of 2, which has 4 O at 1.84 to 1.87 Å in the perfect crystal.", "r²SCAN": -1.11, "HSE06": -1.16, "PBEsol": -1.04}, {"member": "F_O–Ge_Ga(0)", "note": "The Ga is on or near a site of its own, 1.8 Å from the nearest part of the defect, and has 1 F at 1.84 Å and 5 O at 1.87 to 2.21 Å. The site of O that holds F is of kind 2 of 3, which has 3 Ga at 1.84 to 1.94 Å in the perfect crystal. The site of Ga that holds Ge is of kind 1 of 2, which has 4 O at 1.84 to 1.87 Å in the perfect crystal.", "r²SCAN": 0.2, "HSE06": 0.19, "PBEsol": 0.18}], "agreement": {"margin": 0.1, "all methods": {"on_each_member's_sign": {"agree": 2, "disagree": 0, "too_close_to_tell": 1}, "on_each_pair's_order": {"agree": 3, "disagree": 0}}, "HSE06 against r²SCAN": {"on_each_member's_sign": {"agree": 2, "disagree": 0, "too_close_to_tell": 1}, "on_each_pair's_order": {"agree": 3, "disagree": 0}, "mean_difference": -0.0267, "mean_absolute_difference_as_percent_of_the_mean_size": 5.8, "mean_absolute_difference_in_changes_between_members_as_percent_of_their_mean_size": 3.1}, "PBEsol against r²SCAN": {"on_each_member's_sign": {"agree": 2, "disagree": 0, "too_close_to_tell": 1}, "on_each_pair's_order": {"agree": 3, "disagree": 0}, "mean_difference": 0.02, "mean_absolute_difference_as_percent_of_the_mean_size": 7.2, "mean_absolute_difference_in_changes_between_members_as_percent_of_their_mean_size": 6.9}}}]}